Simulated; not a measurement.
{"reaction": "Ga(C2H5)3 + Si2H6 → GaH(C2H5)2 + CH3CH2SiH2SiH3", "what": "Exchange of ligands in the gas: C2H5 on Ga changes places with H on the Si of Si2H6.", "about": "One reaction of two uncharged molecules in the gas. The first is a precursor for atomic layer or chemical vapour deposition, a fragment of one or the product of its earlier exchanges, and the other a co-reactant, etchant, by-product or radical that it may meet. Such reactions run where doses overlap, and are only analogues of those on a surface. The reaction was listed by rule, so the same pair may react faster in another way, and its molecules may never have been made. Each is taken as a monomer, though some, such as BH3 and many of Al's, dimerise. Formulas show which atoms are joined, and no multiple bonds.", "method": {"program": "PySCF 2.15.1, in Gaussian basis sets with density fitting. Elements beyond Kr have scalar-relativistic core potentials, and lighter ones no relativity.", "search": "The learned potential OrbMol-v2 searched each molecule's shapes, conformers and spins. It sought the path from random guesses with the bonds half made, and by drawing the free molecules together, and followed each saddle down on both sides. Isomers of one complex are taken to interconvert freely.", "structures": "The lowest few forms of each molecule and the lowest path's saddles were relaxed in ωB97X-D3(BJ), in def2-TZVP with def2-SVP on C and H. So were that path's intermediates, and the reactants' complex and the deepest one where the potential binds them by over 34 kJ/mol, in one whole spin. That functional also gave the harmonic vibrations (by finite differences), the dipoles, the Mayer bond orders and the Hirshfeld charges, whose free atoms are spherical, spin-restricted Hartree–Fock ones.", "energies": "Single points on those structures in def2-TZVPD, with no counterpoise correction. ωB97M-V is the main method, and each molecule has the spin that is lowest in it. Open shells are unrestricted, and so is a singlet saddle, pair's complex or molecule with a partly filled d shell, where ωB97X-D3(BJ) finds that lower. Those states were tested for stability only in that functional, from which the others start. The d⁰ molecules of Cr, Ru and Os were tested too, unless a doubt says otherwise, but are taken as open shells only where all four functionals prefer that by 8 kJ/mol or more, since exact exchange favours it. Other singlet molecules are restricted and untested. r²SCAN has no exact exchange, and usually puts barriers too low. Spin–orbit coupling is left out, but for the levels of free O, OH and halogen atoms, which are from separate first-order PBE0 runs in our DFT code.", "CCSD(T)": "On restricted Hartree–Fock orbitals with a frozen core, in def2-TZVPP, plus MP2's change on going to def2-QZVPP. It isn't extrapolated to a complete basis. Transition metals' outer s and p shells, and the d shells of Ga to Br and In to I, are correlated in these valence bases with no counterpoise correction, which overbinds their saddles and complexes (by up to 26 kJ/mol, or 39%, in a few tests in MP2).", "thermal_terms": "Ideal gases at 1 bar, of rigid rotors with unscaled harmonic vibrations, each in one conformer. The entropy of modes under about 100 cm⁻¹ is damped by Grimme's formula. All the methods share these terms.", "rates": "Transition-state theory from the free reactants over each saddle, with Eckart's tunnelling. That is in series with their meeting, as hard spheres 5 Å across, and with the products' parting, by detailed balance with such a meeting (or for a single product, with its falling apart at kT/h). They're forward rates, in the limit of high pressure, with any complex in a steady state. An error of 10 kJ/mol changes one eightfold at 300 °C. The shared entropies' error can be tenfold too, and isn't in the spread."}, "known_errors": ["Against measurements on small molecules, ωB97M-V missed three of our five marks. Its reaction enthalpies are off by 7 kJ/mol on average (8%) in 27 cases with no transition metal, which passed, and by 20 (24%) in 14 with one, which missed. Its 16 rates of abstraction are off threefold on average, which passed. Its 12 other rates are off twentyfold, and their changes between like cases by 106%, which missed. The worst are its only two of transition metals: Ti(NMe2)4 with NH3 is ten million times too slow, for no known reason, and Fe(CO)4 with H2, which changes spin, 20,000 times too fast. Its 20 activation energies are off by 7 kJ/mol (42%), which missed. In that order CCSD(T), which lacks that Ti case, is off by 6%, 16%, elevenfold, eightfold and 21%. Four more cases have no calculated rate. Nearly all the rates are of silanes and germanes, and none is of Mo, W, Ru, Rh or Ir, nor of an exchange between centres, a silylation, an addition to an oxo or a transfer of O.", "In 47 random cases with a rate, most of them small, a separate search from other random starts gave one over ten times higher in 1 (2%), by 300,000 times, and over ten times lower in 2.", "DFT refines only the potential's lowest saddle for a stage, unless that fails. "], "molecules": {"Ga(C2H5)3": {"spin": "singlet", "reacting_bonds": ["Ga–C 1.98 Å, order 1.01"], "charges_e": ["Ga +0.50"], "dipole_D": 0.0, "symmetry_number": 3}, "Si2H6": {"spin": "singlet", "reacting_bonds": ["Si–H 1.49 Å, order 0.95"], "charges_e": ["Si +0.20"], "dipole_D": 0.0, "symmetry_number": 6}, "GaH(C2H5)2": {"spin": "singlet", "reacting_bonds": ["Ga–H 1.58 Å, order 0.95"], "charges_e": ["Ga +0.46"], "dipole_D": 0.68, "symmetry_number": 1}, "CH3CH2SiH2SiH3": {"spin": "singlet", "reacting_bonds": ["Si–C 1.88 Å, order 1.07"], "charges_e": ["Si +0.23"], "dipole_D": 1.01, "symmetry_number": 1}}, "reaction_enthalpy_at_298_K_kJ_mol": {"ωB97M-V": -12.4, "PW6B95-D3(BJ)": -11.8, "PBE0-D3(BJ)": -13.0, "r²SCAN-D4": -11.4, "CCSD(T)": -4.8, "range": "8.2 kJ/mol, 77% of their mean size", "signs": "agree"}, "of_which_zero_point_kJ_mol": 1.1, "reaction_entropy_at_298_K_J_mol_K": 25.9, "ωB97M-V_reaction_free_energy_at_1_bar_kJ_mol": {"100 °C": -22.3, "200 °C": -25.2, "300 °C": -28.2, "400 °C": -31.2}, "paths": [{"whole_spin": "singlet", "tries": 208, "path": "The lowest found. A lower one may exist.", "stages": [{"saddle_between": "the reactants' complex and the products' complex, by descents on the potential, whose saddle is like this one", "imaginary_mode_cm-1": "319i", "enthalpy_over_the_free_reactants_at_298_K_kJ_mol": {"ωB97M-V": 100.9, "PW6B95-D3(BJ)": 89.1, "PBE0-D3(BJ)": 86.7, "r²SCAN-D4": 88.1, "range": "14.2 kJ/mol, 16% of their mean size", "signs": "agree"}, "of_which_zero_point_kJ_mol": 12.0, "entropy_at_298_K_J_mol_K": -191.4, "parting": ["Ga–C 2.19 Å, order 0.49", "Si–H 1.70 Å, order 0.42"], "forming": ["Ga–H 1.68 Å, order 0.46", "Si–C 2.27 Å, order 0.54"], "other_bonds_between_the_two": ["Ga–Si 2.62 Å, order 0.30"], "charge_on_the_first_reactants_atoms_e": 0.1, "structure_Å": "Ga 0.00 0.00 0.00; C 1.43 -0.94 0.98; H 1.29 -0.75 2.06; H 2.39 -0.46 0.72; C 1.50 -2.44 0.69; H 0.55 -2.95 0.93; H 1.71 -2.64 -0.37; H 2.28 -2.95 1.28; C -1.91 -0.77 0.73; H -1.92 0.27 1.10; H -2.90 -0.82 0.25; C -1.84 -1.72 1.92; H -1.88 -2.77 1.60; H -2.69 -1.56 2.61; H -0.91 -1.58 2.50; C -0.28 1.93 -0.30; H 0.64 2.35 -0.75; H -0.37 2.41 0.69; C -1.50 2.25 -1.16; H -1.65 3.34 -1.28; H -2.42 1.84 -0.74; H -1.39 1.82 -2.18; Si -2.88 -0.89 -2.77; H -3.61 -1.99 -3.46; H -2.15 -0.09 -3.79; H -3.89 -0.01 -2.11; Si -1.42 -1.83 -1.22; H -0.18 -0.70 -1.52; H -0.48 -2.72 -1.99; H -2.16 -2.90 -0.48"}], "lowest_complexes_found": [{"what": "the products' complex", "enthalpy_over_the_free_reactants_at_298_K_kJ_mol": {"ωB97M-V": -37.3, "PW6B95-D3(BJ)": -38.6, "PBE0-D3(BJ)": -40.8, "r²SCAN-D4": -38.2, "range": "3.5 kJ/mol, 9% of their mean size", "signs": "agree"}, "entropy_at_298_K_J_mol_K": -162.3, "parting": ["Ga–C 3.76 Å, order 0.00", "Si–H 3.02 Å, order 0.00"], "forming": ["Ga–H 1.59 Å, order 0.92", "Si–C 1.87 Å, order 1.10"], "other_bonds_between_the_two": ["Ga–H 2.04 Å, order 0.15"], "charge_on_the_first_reactants_atoms_e": 0.02}]}], "rates": {"°C": [100, 200, 300, 400], "log10_rate_constant_cm3_per_molecule_and_s": {"ωB97M-V": [-30.4, -27.2, -25.1, -23.6], "PW6B95-D3(BJ)": [-28.8, -25.9, -24.0, -22.7], "PBE0-D3(BJ)": [-28.5, -25.7, -23.8, -22.5], "r²SCAN-D4": [-28.7, -25.8, -23.9, -22.6], "range": [1.9, 1.5, 1.3, 1.1]}, "ωB97M-V_log10_chance_per_collision": [-21.0, -17.8, -15.7, -14.2], "ωB97M-V_limited_at_300_°C_by": "a saddle", "ωB97M-V_tunnelling_factor_at_the_highest_saddle": [1.1, 1.0, 1.0, 1.0]}, "run_times": ["search over shapes, conformers and spins, with the learned potential OrbMol-v2, 4 runs (8 to 22 atoms): 16 to 64 s each on 4 vCPUs (AMD EPYC, Intel Xeon).", "ωB97X-D3(BJ) relaxations and vibrations, and single points in four functionals, in PySCF, 3 runs (14 to 22 atoms): 175 to 920 s each on 8 vCPUs (AMD EPYC).", "ωB97X-D3(BJ) relaxations and vibrations, and single points in four functionals, in PySCF (8 atoms): 60 s on 4 vCPUs (AMD EPYC).", "search for a reaction's path, with the learned potential OrbMol-v2, 2 runs (30 atoms): 1,672 to 1,773 s each on 16 vCPUs (AMD EPYC).", "ωB97X-D3(BJ) saddle search and vibrations, and single points in four functionals, in PySCF (30 atoms): 1,564 s on 16 vCPUs (AMD EPYC).", "ωB97X-D3(BJ) relaxation of a complex, its vibrations, and single points in four functionals, in PySCF (30 atoms): 2,360 s on 16 vCPUs (AMD EPYC).", "CCSD(T) in a triple-zeta basis, and MP2 in that and a quadruple-zeta one, in PySCF (22 atoms): 4,328 s on 32 vCPUs (AMD EPYC).", "CCSD(T) in a triple-zeta basis, and MP2 in that and a quadruple-zeta one, in PySCF (8 atoms): 59 s on 4 vCPUs (AMD EPYC).", "CCSD(T) in a triple-zeta basis, and MP2 in that and a quadruple-zeta one, in PySCF (16 atoms): 986 s on 16 vCPUs (AMD EPYC).", "CCSD(T) in a triple-zeta basis, and MP2 in that and a quadruple-zeta one, in PySCF (14 atoms): 425 s on 8 vCPUs (AMD EPYC)."]}